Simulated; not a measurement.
{"material": "P-3m1 Ag₂F(10-10) on P-4m2 Ga₂AsP(100) [zincblende (110)]", "family": "metals on semiconductors and insulators", "design": {"substrate": "Ga2AsP", "film": "Ag2F", "fit": 1}, "method": "One abrupt interface between two stoichiometric slabs in vacuum, at 0 K, with the film strained to the substrate. Indices are on the axes of each space group's standard setting. Each crystal was relaxed beforehand in r²SCAN+rVV10 in VASP. The learned potential PET-MAD ranked its faces and endings, and with D3 chose the arrangement, and but for magnetic metals and some other magnets set the film's thinning and inner displacements and each slab's far face, which DFT holds as they are. r²SCAN+rVV10 in our DFT code (PAW, 480 eV, dipole correction) relaxed up to 6 Å on each side of the interface, and the same atoms of each slab alone, for up to three pairs of endings. The values are those of the pair with the highest work of separation less the cost of its two cuts, which is the potential's less what the bare slabs gain in DFT. Band edges are those of the unstrained bulk crystals in HSE06, plus any spin–orbit shift from r²SCAN in VASP, lined up by the atoms' potentials in each slab's middle, and followed to the interface along any field there.", "check_against_measurements": {"summary": "The barriers were compared with published measurements on 249 pairs, whatever face was measured and with a pair's two barriers related by its measured gap, and were 0.45 eV off for electrons and 0.53 for holes (root mean square), with the largest misses on wide gaps. Their differences between two substrates under one metal beat predicting none, though for electrons only narrowly without the gaps of over 5 eV, but those between two metals on one substrate didn't: they were 0.44 eV off against 0.38, though 70% of those measured at 0.2 eV or more had the right sign. The works were compared with those of 62 pairs, mostly from liquid drops on ceramics or glass and then raised by 28% (the median by which the solid metals' calculated surface energies exceed their liquids' measured surface tensions), and were 0.76 J/m² too high on average, most of all on nitrides, SiC and diamond, and their differences were worse than predicting none (1.04 against 0.54 J/m²). The dipole is unchecked. Where two metals' barriers were calculated to differ by 0.65 eV or more, the measured difference was typically a third of that, so a ranking of metals is the calculation's, and may not hold in real contacts. The 25 electron barriers that were calculated at 0.6 eV or less, with 1.5 eV or more for holes, were 0.5 eV too low on average. About a fifth of the library was added after this comparison: most of its magnets, ordered alloys and semimetals, every crystal of over 24 atoms, and those with Pr, Nd or a noble gas. Eleven electron barriers with those metals, seven of them Cr's, were then 0.77 eV off, or 0.43 without Cr on BN, which was 2.2 eV too low. Three more were stopped unfinished.", "properties": {"electron barrier": {"bar": "missed, with an error in a change of substrate of 0.63 eV, against a bar of 0.40 and 1.31 for predicting no change", "least_change_taken_as_resolved": "0.65 eV"}, "hole barrier": {"bar": "missed, with an error in a change of substrate of 0.80 eV, against a bar of 0.40 and 1.71 for predicting no change", "least_change_taken_as_resolved": "0.8 eV"}}, "failed": {"a barrier's change between two metals on one substrate": "an error of 0.44 eV, against a bar of 0.40 and 0.38 for predicting no change", "work of separation": "an error in a change of 1.04 J/m², against a bar of 0.45 and 0.54 for predicting no change"}}, "known_limit": "Against measurements of liquid metals on crystals with a gap, this method's works of separation did worse than predicting no change. They are those of ideal, clean faces, and can be many times the measured ones, above all on diamond, SiC and nitrides.", "warnings": ["Under this face, Ga₂AsP's ordered cell has planes with unlike shares of As and P, where a random alloy's are alike. So its bare levels and the values belong to this ordering and ending, and needn't be the alloy's.", "Ga₂AsP is a small ordered cell, which stands for a crystal whose mixed atoms are usually disordered. Its gap and band edges may differ from a random one's by a few tenths of an eV.", "Nothing tests how far the two crystals would react in time, or whether this interface could be grown. Other faces, endings or oxygen contents can give very different values."], "caution": "Some of these results are doubtful; see the notes after them.", "substrate": {"formula": "Ga2AsP", "space_group": "P-4m2", "lattice_lengths_A": [3.912, 3.912, 5.561], "face": "(100)", "cells_in_the_ending": 1, "outer_planes_before_relaxing": "GaP, GaAs at 2.0 Å", "on_the_relaxed_bare_face": "each element's outermost atom lies at a depth of 0.0 Å for P, 0.5 Å for Ga and 2.1 Å for As", "hse06_gap_eV": 1.76, "r2scan_rvv10_gap_without_spin_orbit_coupling_eV": 1.45, "spin_orbit_coupling_included": true, "bare_ionisation_energy_eV": 5.4, "bare_electron_affinity_eV": 3.64}, "film": {"formula": "Ag2F", "space_group": "P-3m1", "lattice_lengths_A": [2.97, 2.97, 5.714], "face": "(10-10)", "cells_in_the_ending": 1, "outer_planes_before_relaxing": "Ag, F at 0.9 Å, Ag at 1.7 Å, Ag at 2.6 Å", "on_the_relaxed_bare_face": "each element's outermost atom lies at a depth of 0.0 Å for F and 0.3 Å for Ag", "note": "The lattice lengths are the unstrained crystal's, and the bare levels the strained film's.", "bare_work_function_eV": 4.99}, "fit": "4 cells of Ag₂F(10-10) on 3 of Ga₂AsP(100), with [0001] along [001], in 65.3 Å² and 132 atoms; the film is strained by −1.2% and −2.7% in the plane and +3.2% along its normal", "values": {"electron_barrier_eV": 1.44, "hole_barrier_eV": 0.32, "work_of_separation_J_per_m2": 1.68, "shortest_distance_across_A": 1.88, "interface_dipole_eV": -0.09}, "standard_errors": {}, "definitions": {"electron_barrier_eV": "The substrate's conduction edge less the Fermi level.", "hole_barrier_eV": "The Fermi level less the substrate's valence edge.", "work_of_separation_J_per_m2": "The energy to part the interface into two relaxed slabs, with the film still strained.", "shortest_distance_across_A": "The shortest distance between an atom of the substrate and one of the film.", "interface_dipole_eV": "How far joining raises the film's levels against the substrate's, from where a common vacuum level puts them."}, "search": ["the learned potential PET-MAD, with D3's dispersion, relaxed 32 placings of 2 pairs of endings, and has a work of separation of 1.66 J/m² for this one", "Ga₂AsP ends, before relaxing and in one cell of its face, in GaP, GaAs at 2.0 Å", "Ag₂F ends, before relaxing and in one cell of its face, in Ag, F at 0.9 Å, Ag at 1.7 Å, Ag at 2.6 Å", "Ga₂AsP's indices are on its ordered cell's axes, and its (100) is the (110) face of its parent zincblende"], "other_endings": ["in the same DFT with Ga₂AsP ending in GaAs, GaP at 2.0 Å, which ranks 0.15 J/m² behind: electron barrier 1.50 eV, hole barrier 0.26 eV, dipole −0.14 eV and work of separation 1.52 J/m², with a bare ionisation energy of 5.38 eV for Ga₂AsP and F–Ga nearest across (its joined cell's furthest atom, of F, moved 1.68 Å; less sure, for a rearranged joined cell)"], "bonding": "shortest distance across 1.88 Å (F–Ga, the film's atom first); contacts within 1.17 times their covalent radii and 0.7 Å of both atoms' shortest: F–Ga 4.6 per nm² at 1.88–1.91 Å, Ag–P 6.1 per nm² at 2.45–2.59 Å", "structure": {"cell_A": [[0.0, 5.561, 0.0], [-11.737, 0.0, 0.0], [0.0, 0.0, 50.4]], "symbols": "Ga As Ga P Ga As Ga P Ga As Ga P Ga As Ga P Ga As Ga P Ga As Ga P Ga As Ga P Ga As Ga P Ga As Ga P Ga As Ga P Ga As Ga P Ga As Ga P Ga As Ga P Ga As Ga P Ga As Ga P Ga As Ga P Ga As Ga P Ga As Ga P Ag F Ag Ag F Ag Ag F Ag Ag F Ag Ag F Ag Ag F Ag Ag F Ag Ag F Ag Ag F Ag Ag F Ag Ag F Ag Ag F Ag Ag F Ag Ag F Ag Ag F Ag Ag F Ag Ag F Ag Ag F Ag Ag F Ag Ag F Ag", "substrate_atoms": 72, "positions_from_the_learned_potential_A": [[-5.87, 4.55, 8.03], [-7.82, 0.17, 7.29], [-7.82, 1.43, 9.42], [-5.86, 2.78, 9.56], [-5.86, 4.15, 11.51], [-7.82, 0.04, 11.46], [-7.82, 1.44, 13.44], [-5.87, 2.78, 13.44], [-5.87, 4.12, 15.4], [-7.82, 0.0, 15.4], [-7.82, 1.44, 17.35], [-5.87, 2.78, 17.35], [-5.87, 4.12, 19.31], [-7.82, 0.0, 19.31], [-7.82, 1.44, 21.27], [-5.87, 2.78, 21.27], [-5.87, 4.12, 23.22], [-7.82, 0.0, 23.22], [-7.84, 1.42, 25.19], [-5.88, 2.77, 25.15], [-5.87, 4.13, 27.08], [-7.85, 5.54, 27.15], [-7.76, 1.51, 29.02], [-5.87, 2.88, 29.05], [-1.96, 4.55, 8.03], [-3.91, 0.17, 7.29], [-3.91, 1.43, 9.42], [-1.95, 2.78, 9.56], [-1.95, 4.15, 11.51], [-3.91, 0.04, 11.46], [-3.91, 1.44, 13.44], [-1.96, 2.78, 13.44], [-1.96, 4.12, 15.4], [-3.91, 0.0, 15.4], [-3.91, 1.44, 17.35], [-1.96, 2.78, 17.35], [-1.96, 4.12, 19.31], [-3.91, 0.0, 19.31], [-3.91, 1.44, 21.27], [-1.96, 2.78, 21.27], [-1.96, 4.12, 23.22], [-3.91, 0.0, 23.22], [-3.92, 1.44, 25.18], [-1.96, 2.77, 25.15], [-1.97, 4.14, 27.08], [-3.92, 0.01, 27.13], [-3.92, 1.57, 28.98], [-1.98, 2.88, 29.05], [-9.78, 4.55, 8.03], [-11.74, 0.17, 7.29], [-11.73, 1.43, 9.42], [-9.78, 2.78, 9.56], [-9.78, 4.15, 11.51], [-11.73, 0.04, 11.46], [0.0, 1.44, 13.44], [-9.78, 2.78, 13.44], [-9.78, 4.12, 15.4], [0.0, 0.0, 15.4], [0.0, 1.44, 17.35], [-9.78, 2.78, 17.35], [-9.78, 4.12, 19.31], [0.0, 0.0, 19.31], [0.0, 1.44, 21.27], [-9.78, 2.78, 21.27], [-9.78, 4.12, 23.22], [0.0, 0.0, 23.22], [-11.73, 1.42, 25.19], [-9.79, 2.78, 25.18], [-9.79, 4.07, 27.19], [-11.73, 5.53, 27.14], [-0.09, 1.51, 29.01], [-9.79, 2.77, 29.18], [-2.49, 1.32, 42.86], [-3.96, 5.12, 43.11], [-2.5, 3.8, 41.82], [-1.03, 1.84, 40.5], [-2.49, 5.53, 40.01], [-3.96, 4.05, 38.87], [-2.49, 1.86, 37.99], [-3.96, 0.16, 37.11], [-2.5, 4.02, 36.19], [-1.04, 1.84, 35.35], [-2.48, 0.16, 34.32], [-3.97, 4.01, 33.52], [-2.52, 1.81, 32.63], [-0.47, 0.5, 30.54], [-2.48, 4.08, 31.11], [-5.43, 1.32, 42.86], [-6.89, 5.12, 43.11], [-5.43, 3.8, 41.82], [-3.96, 1.84, 40.5], [-5.43, 5.53, 40.01], [-6.9, 4.05, 38.87], [-5.43, 1.86, 37.99], [-6.89, 0.16, 37.11], [-5.44, 4.02, 36.19], [-3.97, 1.85, 35.33], [-5.44, 0.17, 34.32], [-6.93, 3.97, 33.52], [-5.43, 1.82, 32.63], [-3.93, 0.61, 30.63], [-5.44, 4.1, 31.11], [-8.36, 1.32, 42.86], [-9.83, 5.12, 43.11], [-8.37, 3.8, 41.82], [-6.9, 1.84, 40.5], [-8.36, 5.53, 40.01], [-9.83, 4.05, 38.87], [-8.36, 1.86, 37.99], [-9.83, 0.16, 37.11], [-8.37, 4.0, 36.21], [-6.89, 1.84, 35.35], [-8.32, 0.11, 34.47], [-9.84, 3.95, 33.55], [-8.32, 1.74, 32.7], [-7.4, 0.51, 30.56], [-8.37, 3.9, 31.01], [-11.3, 1.32, 42.86], [-1.03, 5.12, 43.11], [-11.3, 3.8, 41.82], [-9.83, 1.84, 40.5], [-11.29, 5.53, 40.01], [-1.03, 4.05, 38.87], [-11.3, 1.86, 37.99], [-1.03, 0.16, 37.11], [-11.3, 4.0, 36.21], [-9.84, 1.82, 35.32], [-11.34, 0.11, 34.46], [-1.0, 3.96, 33.52], [-11.35, 1.73, 32.69], [-9.82, 0.19, 31.94], [-11.3, 3.88, 31.0]], "relaxed_positions_A": [[-5.87, 4.55, 8.03], [-7.82, 0.17, 7.29], [-7.82, 1.43, 9.42], [-5.86, 2.78, 9.56], [-5.86, 4.15, 11.51], [-7.82, 0.04, 11.46], [-7.82, 1.44, 13.44], [-5.87, 2.78, 13.44], [-5.87, 4.12, 15.4], [-7.82, 0.0, 15.4], [-7.82, 1.44, 17.35], [-5.87, 2.78, 17.35], [-5.87, 4.12, 19.31], [-7.82, 0.0, 19.31], [-7.82, 1.44, 21.27], [-5.87, 2.78, 21.27], [-5.87, 4.12, 23.22], [-7.82, 0.0, 23.22], [-7.84, 1.43, 25.19], [-5.88, 2.77, 25.16], [-5.87, 4.14, 27.08], [-7.85, 5.54, 27.16], [-7.76, 1.52, 29.03], [-5.87, 2.88, 29.05], [-1.96, 4.55, 8.03], [-3.91, 0.17, 7.29], [-3.91, 1.43, 9.42], [-1.95, 2.78, 9.56], [-1.95, 4.15, 11.51], [-3.91, 0.04, 11.46], [-3.91, 1.44, 13.44], [-1.96, 2.78, 13.44], [-1.96, 4.12, 15.4], [-3.91, 0.0, 15.4], [-3.91, 1.44, 17.35], [-1.96, 2.78, 17.35], [-1.96, 4.12, 19.31], [-3.91, 0.0, 19.31], [-3.91, 1.44, 21.27], [-1.96, 2.78, 21.27], [-1.96, 4.12, 23.22], [-3.91, 0.0, 23.22], [-3.92, 1.45, 25.18], [-1.95, 2.77, 25.16], [-1.97, 4.14, 27.08], [-3.92, 0.01, 27.13], [-3.92, 1.58, 28.98], [-1.98, 2.89, 29.05], [-9.78, 4.55, 8.03], [-11.74, 0.17, 7.29], [-11.73, 1.43, 9.42], [-9.78, 2.78, 9.56], [-9.78, 4.15, 11.51], [-11.73, 0.04, 11.46], [0.0, 1.44, 13.44], [-9.78, 2.78, 13.44], [-9.78, 4.12, 15.4], [0.0, 0.0, 15.4], [0.0, 1.44, 17.35], [-9.78, 2.78, 17.35], [-9.78, 4.12, 19.31], [0.0, 0.0, 19.31], [0.0, 1.44, 21.27], [-9.78, 2.78, 21.27], [-9.78, 4.12, 23.22], [0.0, 0.0, 23.22], [-11.73, 1.43, 25.19], [-9.78, 2.78, 25.19], [-9.79, 4.07, 27.19], [-11.73, 5.54, 27.16], [-0.08, 1.51, 29.03], [-9.79, 2.77, 29.19], [-2.5, 1.31, 42.84], [-3.96, 5.11, 43.09], [-2.5, 3.79, 41.8], [-1.03, 1.83, 40.48], [-2.5, 5.52, 40.0], [-3.97, 4.04, 38.85], [-2.5, 1.85, 37.97], [-3.96, 0.15, 37.09], [-2.5, 4.0, 36.19], [-1.04, 1.85, 35.32], [-2.49, 0.17, 34.34], [-3.96, 4.01, 33.51], [-2.52, 1.81, 32.59], [-0.47, 0.51, 30.57], [-2.47, 4.12, 31.1], [-5.43, 1.31, 42.84], [-6.9, 5.11, 43.09], [-5.44, 3.79, 41.8], [-3.97, 1.83, 40.48], [-5.43, 5.52, 40.0], [-6.9, 4.04, 38.85], [-5.43, 1.85, 37.97], [-6.9, 0.15, 37.09], [-5.43, 4.01, 36.19], [-3.97, 1.85, 35.29], [-5.44, 0.17, 34.34], [-6.92, 3.98, 33.52], [-5.42, 1.82, 32.58], [-3.93, 0.63, 30.64], [-5.44, 4.14, 31.11], [-8.37, 1.31, 42.84], [-9.83, 5.11, 43.09], [-8.37, 3.79, 41.8], [-6.9, 1.83, 40.48], [-8.36, 5.52, 40.0], [-9.84, 4.04, 38.85], [-8.37, 1.85, 37.97], [-9.83, 0.15, 37.09], [-8.38, 3.98, 36.21], [-6.89, 1.85, 35.32], [-8.33, 0.11, 34.49], [-9.84, 3.93, 33.55], [-8.29, 1.74, 32.69], [-7.39, 0.52, 30.59], [-8.36, 3.89, 31.01], [-11.3, 1.31, 42.84], [-1.03, 5.11, 43.09], [-11.31, 3.79, 41.8], [-9.84, 1.83, 40.48], [-11.3, 5.52, 40.0], [-1.03, 4.04, 38.85], [-11.3, 1.85, 37.97], [-1.03, 0.15, 37.09], [-11.29, 3.98, 36.21], [-9.83, 1.82, 35.3], [-11.34, 0.11, 34.49], [-1.01, 3.97, 33.51], [-11.38, 1.73, 32.68], [-9.82, 0.2, 31.96], [-11.3, 3.88, 31.0]], "largest_force_eV_per_A": 0.027}, "notes_on_the_results": {"warnings": ["The joined cell has rearranged, moving an atom of F in Ag₂F by 1.4 Å, and another search could end elsewhere."]}, "run_times": ["structure search with the learned potential PET-MAD and D3 (132 atoms): 262 s on 16 vCPUs (AMD EPYC).", "r²SCAN+rVV10 potentials and edges of a bulk crystal in our DFT code (4 atoms): 7 s on 16 vCPUs (Intel Xeon).", "HSE06 band edges of a bulk crystal in our DFT code (4 atoms): 6 s on 16 vCPUs (AMD EPYC).", "r²SCAN+rVV10 relaxation of a slab in our DFT code, 5 runs (60 to 132 atoms): 49 to 425 s each on 16 vCPUs (AMD EPYC).", "r²SCAN+rVV10 single point of a slab in our DFT code, 2 runs (132 atoms): 225 to 269 s each on 60 vCPUs (AMD EPYC, Intel Xeon).", "r²SCAN+rVV10 single point of a slab in our DFT code, 3 runs (60 to 72 atoms): 72 to 109 s each on 16 vCPUs (AMD EPYC)."]}